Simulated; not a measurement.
{"material": "C2/m MnPS₃(001) on Imma Zn₂SnO₄(101) [spinel (111)]", "family": "junctions of semiconductors and insulators", "design": {"substrate": "Zn2SnO4", "film": "MnPS3", "fit": 1}, "method": "One abrupt interface between two stoichiometric slabs in vacuum, at 0 K, with the film strained to the substrate. Indices are on the axes of each space group's standard setting. Each crystal was relaxed beforehand in r²SCAN+rVV10 in VASP. The learned potential PET-MAD ranked its faces and endings, and with D3 chose the arrangement, and but for magnetic metals and some other magnets set the film's thinning and inner displacements and each slab's far face, which DFT holds as they are. r²SCAN+rVV10 in our DFT code (PAW, 480 eV, dipole correction) relaxed up to 6 Å on each side of the interface, and the same atoms of each slab alone, for up to three pairs of endings. The values are those of the pair with the highest work of separation less the cost of its two cuts, which is the potential's less what the bare slabs gain in DFT. Band edges are those of the unstrained bulk crystals in HSE06, plus any spin–orbit shift from r²SCAN in VASP, lined up by the atoms' potentials in each slab's middle, and followed to the interface along any field there.", "check_against_measurements": {"summary": "The valence offsets were compared with published measurements on 103 pairs, whatever face was measured, and the conduction offsets on 40, many of them derived from measured gaps. They were 0.91 and 0.93 eV off (root mean square). Half of the valence offsets were within 0.38 eV, but 19 missed by over 1 eV, and the worst by 3.9 eV. Sorted afterwards, those with a face that is said to be made neutral by a partly filled plane, or with a warning of a field, did no better than predicting no change, and those with a gap of over 6 eV were about 1.2 eV off. The work and the dipole are unchecked. About a fifth of the library was added after this comparison: most of its magnets, ordered alloys and semimetals, every crystal of over 24 atoms, and those with Pr, Nd or a noble gas.", "properties": {"valence offset": {"bar": "missed, with a mean error in a change of 0.92 eV, against a bar of 0.35 and 1.76 for predicting no change", "least_change_taken_as_resolved": "0.95 eV"}, "conduction offset": {"bar": "missed, with a mean error in a change of 0.70 eV, against a bar of 0.35 and 1.42 for predicting no change", "least_change_taken_as_resolved": "0.95 eV"}}}, "known_limit": "Our DFT code often warns that a k-mesh, which is shifted off Γ, lacks the crystal's symmetry. For 107 bulk crystals with that warning, the HSE06 gaps were within 0.1 eV of VASP's. Its effect on the slabs is untested.", "warnings": ["HSE06 can miss a magnet's gap by over 1 eV. It makes those of iron(III)'s and chromium(III)'s oxides too wide, and those of manganese(II)'s compounds too narrow.", "Zn₂SnO₄ is a small ordered cell, which stands for a crystal whose mixed atoms are usually disordered. Its gap and band edges may differ from a random one's by a few tenths of an eV.", "Nothing tests how far the two crystals would react in time, or whether this interface could be grown. Other faces, endings or oxygen contents can give very different values."], "caution": "Some of these results are doubtful; see the notes after them.", "substrate": {"formula": "Zn2SnO4", "space_group": "Imma", "lattice_lengths_A": [5.984, 6.236, 8.66], "face": "(101)", "cells_in_the_ending": 2, "outer_planes_before_relaxing": "Zn, Zn₂ at 0.7 Å, O₈ at 1.3 Å, Zn₂Sn₄ at 2.5 Å", "on_the_relaxed_bare_face": "each element's outermost atom lies at a depth of 0.0 Å for Zn, 0.9 Å for O and 2.1 Å for Sn", "hse06_gap_eV": 2.82, "r2scan_rvv10_gap_without_spin_orbit_coupling_eV": 1.53, "spin_orbit_coupling_included": true, "bare_ionisation_energy_eV": 6.17, "bare_electron_affinity_eV": 3.35}, "film": {"formula": "MnPS3", "space_group": "C2/m", "lattice_lengths_A": [6.027, 10.438, 6.794], "face": "(001)", "cells_in_the_ending": 1, "outer_planes_before_relaxing": "S₃, P at 0.5 Å, Mn₂ at 1.6 Å, P at 2.7 Å", "on_the_relaxed_bare_face": "each element's outermost atom lies at a depth of 0.0 Å for S, 0.5 Å for P and 1.6 Å for Mn", "space_group_note": "The group is that without the spins. The cell was relaxed in a magnetic order of lower symmetry.", "note": "The lattice lengths are the unstrained crystal's, and the bare levels the strained film's.", "hse06_gap_eV": 2.99, "r2scan_rvv10_gap_without_spin_orbit_coupling_eV": 1.91, "spin_orbit_coupling_included": false, "bare_ionisation_energy_eV": 6.78, "bare_electron_affinity_eV": 3.79}, "fit": "2 cells of MnPS₃(001) on 2 of Zn₂SnO₄(101), with [1-10] along [1-1-1], in 65.6 Å² and 200 atoms; the film is strained by +3.5% and +0.8% in the plane and −2.4% along its normal", "values": {"valence_offset_eV": -1.24, "conduction_offset_eV": -1.07, "work_of_separation_J_per_m2": 0.58, "shortest_distance_across_A": 2.28, "interface_dipole_eV": -0.63, "alignment": "staggered (type II), with the lower conduction edge in MnPS₃ and the higher valence edge in Zn₂SnO₄"}, "standard_errors": {}, "definitions": {"valence_offset_eV": "The film's valence edge less the substrate's.", "conduction_offset_eV": "The film's conduction edge less the substrate's.", "work_of_separation_J_per_m2": "The energy to part the interface into two relaxed slabs, with the film still strained.", "shortest_distance_across_A": "The shortest distance between an atom of the substrate and one of the film.", "interface_dipole_eV": "How far joining raises the film's levels against the substrate's, from where a common vacuum level puts them."}, "search": ["the learned potential PET-MAD, with D3's dispersion, relaxed 32 placings, and has a work of separation of 0.65 J/m² for this one", "Zn₂SnO₄(101) is made neutral by a partly filled outer plane, and ends, before relaxing and in 2 cells of its face, in Zn, Zn₂ at 0.7 Å, O₈ at 1.3 Å, Zn₂Sn₄ at 2.5 Å", "MnPS₃ ends, before relaxing and in one cell of its face, in S₃, P at 0.5 Å, Mn₂ at 1.6 Å, P at 2.7 Å", "Zn₂SnO₄'s indices are on its ordered cell's axes, and its (101) is the (111) face of its parent spinel", "the potential has no spin, and was given Mg in place of Mn", "in the search, magnetic MnPS₃ kept its bulk's structure throughout"], "other_endings": [], "bonding": "shortest distance across 2.28 Å (S–Zn, the film's atom first); contacts within 1.17 times their covalent radii and 0.7 Å of both atoms' shortest: S–Zn 1.5 per nm² at 2.28 Å", "magnetism": ["bulk MnPS₃ is antiferromagnetic, with 4.4 µB on Mn, which came lowest from 10 collinear starts in VASP's r²SCAN before it was relaxed, though another nearly ties with it; longer and non-collinear orders weren't tried, and the real crystal's may differ", "in our DFT code's spheres, which differ from VASP's, its magnetic atoms nearest the interface have 4.3 to 4.4 µB on Mn, against 4.4 µB on Mn at the bare face; inside the slab they have 4.3 µB on Mn", "MnPS₃'s cells are counted as magnetic ones, and its slab's moments needn't cancel", "with spins started as in the bulk, the joined cell has 0.0 µB, and its parts 0.0"], "moments_of_the_structures_atoms_bohr_magnetons": [0.0, 0.0, 0.0, 0.0, 0.0, -0.0, 0.0, -0.0, -0.0, -0.0, 0.0, -0.0, 0.0, -0.0, -0.0, -0.0, -0.0, 0.0, 0.0, -0.0, 0.0, 0.0, 0.0, -0.0, 0.0, -0.0, -0.0, -0.0, -0.0, -0.0, 0.0, 0.0, 0.0, -0.0, 0.0, -0.0, -0.0, 0.0, -0.0, -0.0, 0.0, -0.0, -0.0, 0.0, 0.0, 0.0, -0.0, 0.0, 0.0, 0.0, 0.0, 0.0, 0.0, -0.0, -0.0, 0.0, 0.0, -0.0, -0.0, 0.0, 0.0, 0.0, 0.0, -0.0, 0.0, 0.0, 0.0, -0.0, 0.0, 0.0, -0.0, 0.0, 0.0, -0.0, -0.0, 0.0, 0.0, 0.0, -0.0, 0.0, 0.0, -0.0, -0.0, 0.0, 0.0, -0.0, 0.0, -0.0, 0.0, 0.0, 0.0, 0.0, 0.0, 0.0, -0.0, 0.0, -0.0, -0.0, 0.0, -0.0, 0.0, -0.0, -0.0, -0.0, -0.0, 0.0, 0.0, 0.0, 0.0, 0.0, -0.0, 0.0, 0.0, -0.0, 0.0, 0.0, 0.0, 0.0, 0.0, 0.0, 0.0, 0.0, -0.0, 0.0, 0.0, -0.0, 0.0, 0.0, -0.0, -0.0, -0.0, -0.0, -0.0, 0.0, 0.0, 0.0, -0.0, 0.0, -0.0, 0.0, -0.0, 0.0, -0.0, -0.0, 4.35, -4.35, 0.0, 0.0, 0.0, -0.0, -0.0, 0.0, -0.0, -0.0, 4.34, -4.34, 0.0, 0.0, 0.0, -0.0, -0.0, -0.0, 0.0, -0.0, 4.36, -4.33, 0.0, 0.0, -0.0, 0.0, -0.0, 0.0, -0.0, -0.0, 4.35, -4.35, 0.0, 0.0, 0.0, -0.0, -0.0, 0.0, -0.0, 0.0, 4.34, -4.34, 0.0, 0.0, 0.0, -0.0, -0.0, 0.0, 0.0, 0.0, 4.33, -4.37, -0.0, -0.0, 0.0, -0.0], "structure": {"cell_A": [[-2.939, 5.365, 0.0], [-9.296, -5.365, 0.0], [0.0, 0.0, 56.0]], "symbols": "Zn Zn Zn O O O O O O O O Zn Sn Sn Zn Sn Sn O O O O O O O O Zn Zn Zn Zn Zn Zn O O O O O O O O Zn Sn Sn Zn Sn Sn O O O O O O O O Zn Zn Zn Zn Zn Zn O O O O O O O O Zn Sn Sn Zn Sn Sn O O O O O O O O Zn Zn Zn Zn Zn Zn O O O O O O O O Zn Sn Sn Zn Sn Sn O O O O O O O O Zn Zn Zn Zn Zn Zn O O O O O O O O Zn Sn Sn Zn Sn Sn O O O O O O O O Zn Zn Zn S S S P Mn Mn P S S S S S S P Mn Mn P S S S S S S P Mn Mn P S S S S S S P Mn Mn P S S S S S S P Mn Mn P S S S S S S P Mn Mn P S S S", "substrate_atoms": 140, "positions_from_the_learned_potential_A": [[-8.64, -0.34, 6.97], [-8.95, -3.84, 7.81], [-5.72, 1.66, 7.78], [-1.22, 0.62, 8.03], [-8.89, -1.94, 7.89], [-7.39, 0.72, 7.85], [-5.74, 3.48, 7.97], [-10.18, 0.59, 7.86], [-4.17, 0.65, 7.99], [-2.55, 3.33, 8.06], [-5.85, -1.99, 8.12], [-7.27, -1.12, 9.31], [-8.78, 1.63, 9.14], [-10.42, -1.15, 9.16], [-4.16, 4.21, 8.95], [-2.67, 1.54, 9.07], [-4.25, -1.08, 9.06], [-8.86, -0.19, 10.2], [-2.79, -0.18, 10.27], [-10.46, -2.86, 10.31], [-7.3, 2.49, 10.3], [-7.28, -2.9, 10.33], [-11.84, -0.32, 10.32], [-4.04, 2.52, 10.28], [-5.73, -0.32, 10.34], [-8.88, -3.86, 10.95], [-5.61, 1.56, 10.92], [-5.78, -1.98, 11.6], [-2.7, 3.38, 11.56], [-8.97, -0.12, 12.29], [-2.85, -0.12, 12.29], [-10.57, -1.11, 12.9], [-8.87, 1.76, 12.9], [-4.45, -1.11, 12.9], [-2.76, 1.76, 12.9], [-7.32, -1.1, 12.9], [-4.14, 4.26, 12.9], [-8.91, -3.78, 12.91], [-5.74, 1.59, 12.91], [-7.31, 2.52, 14.06], [-5.84, -0.16, 14.06], [-7.43, -2.85, 14.06], [-10.49, -2.85, 14.06], [-11.96, -0.16, 14.06], [-4.25, 2.52, 14.06], [-5.95, -1.91, 15.2], [-2.77, 3.45, 15.2], [-10.48, 0.78, 15.21], [-4.37, 0.78, 15.21], [-7.23, 0.78, 15.21], [-8.93, -2.08, 15.21], [-1.11, 0.78, 15.21], [-5.75, 3.28, 15.21], [-8.84, -0.2, 15.82], [-2.72, -0.2, 15.82], [-5.85, 1.65, 16.52], [-9.03, -3.71, 16.52], [-6.04, -1.86, 17.21], [-2.86, 3.51, 17.21], [-7.64, -2.84, 17.82], [-5.95, 0.02, 17.82], [-4.47, 2.52, 17.82], [-12.06, 0.02, 17.82], [-7.33, 2.53, 17.82], [-10.51, -2.84, 17.82], [-8.93, -0.15, 17.83], [-2.81, -0.15, 17.83], [-4.38, 0.79, 18.98], [-5.85, 3.47, 18.98], [-7.44, 0.79, 18.98], [-10.5, 0.79, 18.98], [-9.03, -1.9, 18.98], [-1.33, 0.79, 18.98], [-5.96, 1.72, 20.13], [-9.14, -3.65, 20.13], [-7.56, -0.96, 20.13], [-4.38, 4.41, 20.13], [-4.3, -0.95, 20.14], [-8.94, 1.55, 20.14], [-10.42, -0.95, 20.14], [-2.82, 1.55, 20.14], [-5.91, -1.94, 20.75], [-2.73, 3.43, 20.75], [-2.92, -0.08, 21.44], [-9.04, -0.08, 21.44], [-6.05, 1.77, 22.14], [-9.23, -3.59, 22.14], [-7.66, 0.79, 22.74], [-3.02, -1.71, 22.74], [-1.54, 0.79, 22.74], [-9.14, -1.71, 22.74], [-4.4, 0.8, 22.75], [-10.52, 0.8, 22.75], [-6.0, -1.88, 22.75], [-2.82, 3.48, 22.75], [-4.4, 4.42, 23.9], [-2.93, 1.73, 23.9], [-4.52, -0.95, 23.9], [-7.58, -0.95, 23.9], [-9.04, 1.73, 23.9], [-10.63, -0.95, 23.9], [-3.03, -0.02, 25.05], [-9.15, -0.02, 25.05], [-7.57, 2.67, 25.06], [-10.75, -2.69, 25.06], [-4.32, 2.68, 25.06], [-6.01, -0.18, 25.06], [-7.49, -2.69, 25.06], [-12.13, -0.18, 25.06], [-5.91, 1.7, 25.66], [-9.09, -3.68, 25.76], [-2.87, 3.56, 26.41], [-6.16, -1.83, 26.37], [-3.07, 0.05, 27.03], [-9.27, 0.02, 27.07], [-4.68, -0.92, 27.6], [-3.02, 1.89, 27.63], [-10.85, -0.94, 27.7], [-6.22, -3.46, 27.64], [-4.41, 4.44, 27.65], [-7.6, -0.93, 27.66], [-6.02, 1.75, 27.69], [-9.17, -3.61, 27.74], [-10.74, -2.65, 29.06], [-9.28, -5.35, 28.92], [-4.47, 2.7, 28.77], [-4.67, -2.67, 28.7], [-6.1, -0.04, 28.77], [-7.69, -2.7, 28.92], [-3.07, 3.59, 29.91], [-6.13, -1.76, 29.85], [-4.68, 0.96, 30.01], [-7.75, -4.45, 29.99], [-1.44, 0.93, 29.97], [-6.02, 3.45, 29.98], [-7.47, 0.94, 30.01], [-9.15, -1.89, 30.02], [-3.0, -0.02, 30.22], [-9.1, -0.05, 30.28], [-6.21, 1.88, 31.08], [-10.7, -0.09, 49.03], [-7.52, 1.65, 49.03], [-7.68, -1.97, 49.02], [-8.72, -3.71, 48.52], [-5.61, -1.92, 47.45], [-8.64, -0.13, 47.45], [-8.71, -3.71, 46.38], [-6.57, -0.09, 45.88], [-9.67, -1.97, 45.87], [-6.73, -3.71, 45.87], [-5.63, -1.86, 42.69], [-8.57, -0.12, 42.69], [-8.73, -3.74, 42.68], [-6.58, -0.12, 42.18], [-6.66, -3.69, 41.11], [-9.69, -1.9, 41.11], [-6.58, -0.11, 40.04], [-7.62, -1.86, 39.54], [-7.54, 1.63, 39.53], [-10.71, -0.11, 39.53], [-6.68, -3.63, 36.34], [-9.62, -1.88, 36.34], [-6.6, -0.14, 36.34], [-7.63, -1.89, 35.84], [-10.65, -0.1, 34.77], [-7.56, 1.7, 34.77], [-7.63, -1.88, 33.69], [-8.66, -3.63, 33.19], [-8.59, -0.14, 33.19], [-5.64, -1.88, 33.19], [-4.58, -0.09, 49.03], [-1.41, 1.65, 49.03], [-4.5, 3.4, 49.02], [-5.54, 1.65, 48.52], [-2.43, 3.44, 47.45], [-2.52, -0.13, 47.45], [-5.53, 1.66, 46.38], [-0.45, -0.09, 45.88], [-3.55, -1.97, 45.87], [-3.55, 1.65, 45.87], [-2.45, 3.51, 42.69], [-2.45, -0.12, 42.69], [-5.55, 1.63, 42.68], [-0.47, -0.12, 42.18], [-3.48, 1.67, 41.11], [-3.57, -1.9, 41.11], [-0.46, -0.11, 40.04], [-4.44, 3.51, 39.54], [-1.42, 1.63, 39.53], [-4.6, -0.11, 39.53], [-3.5, 1.74, 36.34], [-3.5, -1.88, 36.34], [-0.48, -0.14, 36.34], [-4.45, 3.48, 35.84], [-4.53, -0.1, 34.77], [-1.44, 1.7, 34.77], [-4.45, 3.48, 33.69], [-5.49, 1.74, 33.19], [-2.47, -0.14, 33.19], [-2.47, 3.48, 33.19]], "relaxed_positions_A": [[-8.64, -0.34, 6.97], [-8.95, -3.84, 7.81], [-5.72, 1.66, 7.78], [-1.22, 0.62, 8.03], [-8.89, -1.94, 7.89], [-7.39, 0.72, 7.85], [-5.74, 3.48, 7.97], [-10.18, 0.59, 7.86], [-4.17, 0.65, 7.99], [-2.55, 3.33, 8.06], [-5.85, -1.99, 8.12], [-7.27, -1.12, 9.31], [-8.78, 1.63, 9.14], [-10.42, -1.15, 9.16], [-4.16, 4.21, 8.95], [-2.67, 1.54, 9.07], [-4.25, -1.08, 9.06], [-8.86, -0.19, 10.2], [-2.79, -0.18, 10.27], [-10.46, -2.86, 10.31], [-7.3, 2.49, 10.3], [-7.28, -2.9, 10.33], [-11.84, -0.32, 10.32], [-4.04, 2.52, 10.28], [-5.73, -0.32, 10.34], [-8.88, -3.86, 10.95], [-5.61, 1.56, 10.92], [-5.78, -1.98, 11.6], [-2.7, 3.38, 11.56], [-8.97, -0.12, 12.29], [-2.85, -0.12, 12.29], [-10.57, -1.11, 12.9], [-8.87, 1.76, 12.9], [-4.45, -1.11, 12.9], [-2.76, 1.76, 12.9], [-7.32, -1.1, 12.9], [-4.14, 4.26, 12.9], [-8.91, -3.78, 12.91], [-5.74, 1.59, 12.91], [-7.31, 2.52, 14.06], [-5.84, -0.16, 14.06], [-7.43, -2.85, 14.06], [-10.49, -2.85, 14.06], [-11.96, -0.16, 14.06], [-4.25, 2.52, 14.06], [-5.95, -1.91, 15.2], [-2.77, 3.45, 15.2], [-10.48, 0.78, 15.21], [-4.37, 0.78, 15.21], [-7.23, 0.78, 15.21], [-8.93, -2.08, 15.21], [-1.11, 0.78, 15.21], [-5.75, 3.28, 15.21], [-8.84, -0.2, 15.82], [-2.72, -0.2, 15.82], [-5.85, 1.65, 16.52], [-9.03, -3.71, 16.52], [-6.04, -1.86, 17.21], [-2.86, 3.51, 17.21], [-7.64, -2.84, 17.82], [-5.95, 0.02, 17.82], [-4.47, 2.52, 17.82], [-12.06, 0.02, 17.82], [-7.33, 2.53, 17.82], [-10.51, -2.84, 17.82], [-8.93, -0.15, 17.83], [-2.81, -0.15, 17.83], [-4.38, 0.79, 18.98], [-5.85, 3.47, 18.98], [-7.44, 0.79, 18.98], [-10.5, 0.79, 18.98], [-9.03, -1.9, 18.98], [-1.33, 0.79, 18.98], [-5.96, 1.72, 20.13], [-9.14, -3.65, 20.13], [-7.56, -0.96, 20.13], [-4.38, 4.41, 20.13], [-4.3, -0.95, 20.14], [-8.94, 1.55, 20.14], [-10.42, -0.95, 20.14], [-2.82, 1.55, 20.14], [-5.91, -1.94, 20.75], [-2.73, 3.43, 20.75], [-2.92, -0.08, 21.44], [-9.04, -0.08, 21.44], [-6.05, 1.77, 22.14], [-9.23, -3.59, 22.14], [-7.66, 0.79, 22.74], [-3.02, -1.71, 22.74], [-1.54, 0.79, 22.74], [-9.14, -1.71, 22.74], [-4.4, 0.8, 22.75], [-10.52, 0.8, 22.75], [-6.0, -1.88, 22.75], [-2.82, 3.48, 22.75], [-4.4, 4.42, 23.9], [-2.93, 1.73, 23.9], [-4.52, -0.95, 23.9], [-7.58, -0.95, 23.9], [-9.04, 1.73, 23.9], [-10.63, -0.95, 23.9], [-3.03, -0.02, 25.05], [-9.15, -0.02, 25.05], [-7.57, 2.67, 25.06], [-10.75, -2.69, 25.06], [-4.32, 2.68, 25.06], [-6.01, -0.18, 25.06], [-7.49, -2.69, 25.06], [-12.13, -0.18, 25.06], [-5.92, 1.7, 25.65], [-9.1, -3.67, 25.74], [-2.87, 3.56, 26.4], [-6.16, -1.83, 26.36], [-3.07, 0.05, 27.01], [-9.28, 0.02, 27.04], [-4.67, -0.91, 27.63], [-3.02, 1.89, 27.65], [-10.84, -0.94, 27.71], [-6.22, -3.47, 27.66], [-4.41, 4.44, 27.67], [-7.61, -0.93, 27.68], [-6.01, 1.75, 27.71], [-9.17, -3.61, 27.75], [-10.73, -2.66, 29.04], [-9.28, -5.35, 28.93], [-4.48, 2.7, 28.77], [-4.67, -2.68, 28.71], [-6.1, -0.04, 28.78], [-7.69, -2.7, 28.92], [-3.07, 3.59, 29.93], [-6.13, -1.76, 29.87], [-4.68, 0.96, 30.02], [-7.76, -4.45, 30.01], [-1.42, 0.93, 30.0], [-6.01, 3.43, 30.02], [-7.45, 0.94, 30.04], [-9.15, -1.89, 30.05], [-3.0, -0.02, 30.13], [-9.1, -0.05, 30.17], [-6.17, 1.86, 31.11], [-10.69, -0.08, 49.07], [-7.52, 1.67, 49.07], [-7.68, -1.95, 49.07], [-8.71, -3.7, 48.57], [-5.61, -1.91, 47.49], [-8.63, -0.12, 47.49], [-8.71, -3.7, 46.42], [-6.56, -0.08, 45.92], [-9.66, -1.95, 45.92], [-6.72, -3.7, 45.92], [-5.62, -1.85, 42.73], [-8.57, -0.1, 42.73], [-8.72, -3.72, 42.72], [-6.58, -0.1, 42.22], [-6.65, -3.68, 41.15], [-9.68, -1.89, 41.15], [-6.58, -0.1, 40.08], [-7.61, -1.85, 39.58], [-7.53, 1.64, 39.57], [-10.71, -0.1, 39.57], [-6.71, -3.61, 36.36], [-9.62, -1.85, 36.33], [-6.63, -0.18, 36.33], [-7.65, -1.88, 35.82], [-10.67, -0.07, 34.7], [-7.62, 1.69, 34.8], [-7.64, -1.91, 33.62], [-8.65, -3.59, 33.11], [-8.59, -0.15, 33.15], [-5.65, -1.9, 33.16], [-4.58, -0.08, 49.07], [-1.4, 1.67, 49.07], [-4.5, 3.41, 49.07], [-5.53, 1.66, 48.57], [-2.43, 3.45, 47.49], [-2.52, -0.12, 47.49], [-5.53, 1.67, 46.42], [-0.45, -0.08, 45.92], [-3.55, -1.95, 45.92], [-3.54, 1.67, 45.92], [-2.45, 3.52, 42.73], [-2.45, -0.1, 42.73], [-5.55, 1.64, 42.72], [-0.46, -0.1, 42.22], [-3.48, 1.68, 41.15], [-3.56, -1.89, 41.15], [-0.46, -0.1, 40.08], [-4.43, 3.52, 39.58], [-1.42, 1.64, 39.57], [-4.59, -0.1, 39.57], [-3.49, 1.75, 36.31], [-3.48, -1.89, 36.36], [-0.51, -0.17, 36.32], [-4.45, 3.48, 35.83], [-4.53, -0.17, 34.79], [-1.41, 1.73, 34.71], [-4.41, 3.54, 33.64], [-5.48, 1.77, 33.27], [-2.49, -0.14, 33.14], [-2.47, 3.48, 33.09]], "largest_force_eV_per_A": 0.073}, "notes_on_the_results": {"warnings": ["Zn₂SnO₄'s bare levels, and so the dipole, are those of its partly filled plane, and may be far from a real surface's. So may the line-up, where the crystals hardly bond."]}, "run_times": ["structure search with the learned potential PET-MAD and D3 (200 atoms): 384 s on 16 vCPUs (Intel Xeon).", "r²SCAN+rVV10 potentials and edges of a bulk crystal in our DFT code, 2 runs (10 to 14 atoms): 10 to 22 s each on 16 vCPUs (AMD EPYC).", "HSE06 band edges of a bulk crystal in our DFT code, 2 runs (10 to 14 atoms): 15 to 52 s each on 16 vCPUs (AMD EPYC).", "r²SCAN+rVV10 relaxation of a slab in our DFT code (200 atoms): 1,050 s on 60 vCPUs (Intel Xeon).", "r²SCAN+rVV10 single point of a slab in our DFT code (200 atoms): 321 s on 60 vCPUs (Intel Xeon).", "r²SCAN+rVV10 relaxation of a slab in our DFT code, 2 runs (60 to 140 atoms): 123 to 157 s each on 16 vCPUs (AMD EPYC).", "r²SCAN+rVV10 single point of a slab in our DFT code, 2 runs (60 to 140 atoms): 46 to 124 s each on 16 vCPUs (Intel Xeon)."]}